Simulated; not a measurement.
{"property": "migration barrier, by several methods", "host": "InGaAs2", "host_structure": "ordered zinc-blende", "defect": "interstitial Pt", "charge": 1, "unpaired_electrons": 1, "definition": "The highest point of the lowest path that was found on which the guest can travel without end in at least one direction, counted from the defect's lowest form (a form is a relaxed local minimum), at a fixed charge and spin. As for diffusion in equilibrium, the path needn't pass through that form, though a guest that starts there has to get out of it first. The guest may take a host atom's site while that atom stays beside it (within 3.3 Å for the lowest form, unless the path has a lower one, and about 4.7 Å on the way, or 0.3 Å more in the larger cell). It leaves out the energy to form the defect, and any trapping at others. That path is r²SCAN's, for travel at least along [1 -1 0], by a path that became the lowest only with the final single points. A rough first look in r²SCAN tried the charges +2, +1 and 0. This one was taken as the lowest of those over part of the gap. It needn't be the stable one at a given Fermi level.", "in_every_method": "The structures are r²SCAN's, in fixed supercells on the host's r²SCAN lattice, and the other methods' values are at those. A method shares the doubts of those that it builds on. There is no zero-point, thermal or spin–orbit term, and the two functionals have no added dispersion term. The number of unpaired electrons is held. A charged cell has a uniform background, and no correction, which would nearly cancel in a barrier.", "check_against_measurements": "The measured barriers were of guests and vacancies, mostly in silicon, all under 2.1 eV, and none of a halogen. RPA+ and CCSD(T) came no nearer than r²SCAN. The search can miss a lower form or path, which no later method would mend, and a measured barrier can include trapping or be along a harder direction.", "methods": [{"method": "r²SCAN", "program": "dft", "how": "Plane-wave PAW DFT, on the host's r²SCAN lattice, with the supercell fixed and all atoms free. Forms were relaxed from many starts and joined by climbing-image elastic bands, in r²SCAN at 420 eV, in 64 sites with 2×2×2 k-points. The search then went on from its low forms and hops in 144 sites with one mean-value k-point. In all it took 120 relaxations and 61 bands in r²SCAN. r²SCAN's barrier is from single points on the deciding structures, at 520 eV with 2×2×2 k-points. Those runs were made earlier, and aren't among the times below.", "known_error": "It missed 20 measured barriers in covalent semiconductors by 0.11 eV on average (at worst 0.75 too low).", "doubts": ["Some of these results are doubtful; see the notes after them."], "barrier_eV": 0.74, "notes_on_the_results": {"doubts": ["The search reached its limit of time before it had tried every likely hop, so a lower path is likelier than usual."]}}, {"method": "HSE06", "program": "dft", "how": "r²SCAN's value, plus the change from r²SCAN to HSE06 in self-consistent single points, in 64 sites at 520 eV with 2×2×2 k-points.", "known_error": "It missed 20 measured barriers in covalent semiconductors by 0.14 eV on average (at worst 0.76 too low).", "barrier_eV": 0.72}, {"method": "RPA+ on r²SCAN's orbitals", "program": "dft", "how": "r²SCAN's value, plus the change from r²SCAN to exact exchange with random-phase correlation and a local short-range correction, evaluated once on r²SCAN's orbitals. That is for the whole cell of 64 sites at 500 eV, without the cores' correlation, at the one k-point (½, ½, 0).", "known_error": "It missed 19 measured barriers in covalent semiconductors by 0.11 eV on average (at worst 0.78 too low). Another k-point moved its change by up to 0.24 eV in a test with a small gap, and by 0.03 or less in four others.", "doubts": ["Some of these results are doubtful; see the notes after them."], "barrier_eV": 0.68, "each_run_with_its_scf": ["46.2 minutes on 60 vCPUs, with 37 GiB", "30.6 minutes on 60 vCPUs, with 37 GiB"], "notes_on_the_results": {"doubts": ["r²SCAN's gap at that k-point is only 0.34 eV in one structure, and the RPA is unsure at small gaps.", "The program warned of lost_moment, as given below."]}}, {"method": "RPA+ on HSE06's orbitals", "program": "dft", "how": "HSE06's value, plus the change from HSE06 to exact exchange with random-phase correlation and a local short-range correction, evaluated once on HSE06's orbitals. That is for the whole cell of 64 sites at 500 eV, without the cores' correlation, at the one k-point (½, ½, 0).", "known_error": "It missed 20 measured barriers in covalent semiconductors by 0.11 eV on average (at worst 0.77 too low). Other k-points moved its change by up to 0.05 eV in five hops in Si and Ge.", "doubts": ["Some of these results are doubtful; see the notes after them."], "barrier_eV": 0.7, "each_run_with_its_scf": ["78.7 minutes on 60 vCPUs, with 66 GiB", "93.2 minutes on 60 vCPUs, with 66 GiB"], "notes_on_the_results": {"doubts": ["The program warned of gap_may_close and lost_moment, as given below."]}}, {"method": "CCSD(T) embedded in RPA+", "program": "dft", "how": "The value in RPA+ on HSE06's orbitals, plus the change when coupled cluster with singles, doubles and perturbative triples replaces it for a region around the defect, in the same cell and at the same k-point. It keeps about 8 to 11 virtual natural orbitals for each occupied one, with an MP2 correction for more. The rest of the crystal stays in RPA+.", "known_error": "It missed 20 measured barriers in covalent semiconductors by 0.11 eV on average (at worst 0.73 too low). A larger region or more virtual orbitals moved it by up to 0.03 eV in five simple closed-shell hops.", "why_null": "It wasn't run, since a region of whole shells, with all the nearest neighbours of the atoms that change, would have over about 33 occupied orbitals, the limit that was set for these machines' memory.", "barrier_eV": null}], "warnings_in_those_runs": {"lost_moment": "An atom or the cell lost its initial magnetic moment.", "gap_may_close": "In an SCF for embedding: The band gap may be spurious or overestimated because this calculation uses exact exchange with too few k-points."}, "structures": {"about": "r²SCAN's places in the smaller cell, in Å, of the atoms near the change, at the minimum and then at the saddle, where like atoms are paired by nearness. The saddle needn't lie beside the minimum, so the arrows needn't show a single hop, and an atom's periodic image may be nearer to the guest than the place that is shown.", "unit_cell_ang": [[4.153, 0.0, 0.0], [0.0, 4.153, 0.0], [0.0, 0.0, 5.924]], "supercell_ang": [[0.0, 0.0, 11.847], [8.305, 8.305, 5.924], [-8.305, 8.305, -5.924]], "atoms": ["Pt 0.00 0.00 0.00 → 0.41 1.18 0.47", "As -1.75 -1.29 0.91 → -1.63 -0.86 0.69", "Ga -1.73 1.47 -0.73 → -1.77 1.18 -0.82", "As 0.61 1.19 -2.13 → 0.43 1.18 -2.17", "Ga 2.63 1.26 -0.70 → 2.62 1.19 -0.79", "In 0.51 -0.91 2.50 → 0.43 -0.86 2.42", "As 2.49 -0.88 0.64 → 2.49 -0.86 0.69", "In 0.42 3.22 2.28 → 0.44 3.22 2.42", "As -1.67 3.40 0.72 → -1.63 3.22 0.68", "As 2.52 3.27 0.72 → 2.50 3.23 0.69"]}, "run_times": ["r²SCAN single point, in the DFT code, 2 runs (65 atoms): 98 to 104 s each on 16 vCPUs (AMD EPYC).", "HSE06 single point, in the DFT code, 2 runs (65 atoms): 555 to 639 s each on 16 vCPUs (AMD EPYC).", "RPA+ single point on r²SCAN's orbitals, in the DFT code, 2 runs (65 atoms): 1,835 to 2,776 s each on 60 vCPUs (AMD EPYC, Intel Xeon).", "RPA+ single point on HSE06's orbitals, in the DFT code, 2 runs (65 atoms): 4,725 to 5,591 s each on 60 vCPUs (Intel Xeon)."]}